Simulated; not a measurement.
{"formula": "Sc3Mg2Ni3", "space_group": "P6_3/mcm", "property": "Bader charges", "method": {"name": "r²SCAN, with Bader's analysis of the density", "program": "our DFT code", "known_error": "In our tests on over 100 crystals, our DFT code's and VASP's mean charges of an element differed by 0.01 e in the median, and by about 0.3 e at most, in perchlorates, where our DFT code's match a calculation with all the electrons."}, "notes": ["A Bader charge is not an oxidation state: in a salt it's usually smaller, and in an alloy it also counts how the atoms share the space.", "Our own script averages the atoms' charges, and gives any maximum of the density on a bond between two like atoms of a non-metal or metalloid to those atoms.", "Electrons between the atoms, as in an electride, count as an atom's unless the density has a maximum there."], "structure": {"cell": {"a": 7.687, "c": 5.386}, "sites": [["Sc", "6g", 0.2665, 0, 0.25], ["Mg", "4d", "1/3", "2/3", 0], ["Ni", "6g", 0.611, 0, 0.25]], "relaxed_in": "r²SCAN", "starting_structure": "a guess, made by putting other elements into a known structure and scaling its cell"}, "values": {"mean_charges_e": {"Sc": 1.39, "Mg": 1.49, "Ni": -2.38}, "mean_basin_volumes_Å3": {"Sc": 13.2, "Mg": 6.0, "Ni": 28.8}}, "ground_state": {"method": "r²SCAN", "program": "our DFT code", "energy_above_hull_meV_per_atom": 76, "magnetic_order": "none"}, "run_times": {"this_property": ["Our DFT code, r²SCAN single point with Bader charges (16 atoms, 441 k-points): 2.2 min on 4 vCPUs (Intel Xeon)."]}}